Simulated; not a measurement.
{"series": "Adsorption of the compounds MI4 on amorphous HfO₂ with 6.7 OH per nm²", "what_changes": "the central atom M", "about": "These values are gathered from the members' own records, and the series may have further members that aren't given here. A pair of members is compared in the methods that have both. The methods disagree on it if two put it in opposite orders, each by more than any stated margin, and it's otherwise too close to tell if one is within that margin. Signs are counted likewise. A percentage is null where the mean size is within the margin. Agreement between methods doesn't show that they're right.", "quantities": [{"quantity": "adsorption energy, in eV", "methods_and_checks": ["Plane-wave PAW DFT, with one adsorbate in a periodic slab's cell. A learned potential proposed the poses, r²SCAN+rVV10 relaxed the best, and the other functionals took its lowest structure, which they relaxed again on metals and left as it was elsewhere, so another form may be lower in them. Each value is for the lowest structure found in which the adsorbate stays whole, counted from the clean slab and the free adsorbate, and is negative for binding. A member that reacted in every start, or in effect in its lowest structure, is missing. Reactions weren't searched for and no barrier was calculated, so a member with no remark on a lower product may be only metastable too. Members can also differ in their cell, as each one's coverage shows, and unlike surfaces in their slab's thickness and in how fully they're ended."], "members": [{"member": "SiI4", "note": "0.8 per nm²; Si bonded to the surface's O at 1.78 Å, hydrogen-bonded; the search also met a lower product of a reaction, at -2.43 eV in r²SCAN+rVV10; its class is unchecked against measurements", "r²SCAN+rVV10": -1.58, "rev-vdW-DF2": -1.18, "RPBE-D3": -1.09, "HSE06-D3": -2.01, "ωB97M-V": -1.68}, {"member": "TiI4", "note": "0.8 per nm²; Ti bonded to the surface's O at 2.03 Å, hydrogen-bonded; its class is unchecked against measurements", "r²SCAN+rVV10": -2.18, "rev-vdW-DF2": -1.69, "RPBE-D3": -1.76, "HSE06-D3": -2.72, "ωB97M-V": -2.45}, {"member": "HfI4", "note": "0.8 per nm²; Hf bonded to the surface's O at 2.12 Å, hydrogen-bonded; its class is unchecked against measurements", "r²SCAN+rVV10": -2.93, "rev-vdW-DF2": -2.4, "RPBE-D3": -2.43, "HSE06-D3": -3.44, "ωB97M-V": -3.24}], "agreement": {"margin": 0.05, "all methods": {"on_each_member's_sign": {"agree": 3, "disagree": 0}, "on_each_pair's_order": {"agree": 3, "disagree": 0}}, "rev-vdW-DF2 against r²SCAN+rVV10": {"on_each_member's_sign": {"agree": 3, "disagree": 0}, "on_each_pair's_order": {"agree": 3, "disagree": 0}, "mean_difference": 0.473, "mean_absolute_difference_as_percent_of_the_mean_size": 21.2, "mean_absolute_difference_in_changes_between_members_as_percent_of_their_mean_size": 9.6}, "RPBE-D3 against r²SCAN+rVV10": {"on_each_member's_sign": {"agree": 3, "disagree": 0}, "on_each_pair's_order": {"agree": 3, "disagree": 0}, "mean_difference": 0.47, "mean_absolute_difference_as_percent_of_the_mean_size": 21.1, "mean_absolute_difference_in_changes_between_members_as_percent_of_their_mean_size": 5.9}, "HSE06-D3 against r²SCAN+rVV10": {"on_each_member's_sign": {"agree": 3, "disagree": 0}, "on_each_pair's_order": {"agree": 3, "disagree": 0}, "mean_difference": -0.493, "mean_absolute_difference_as_percent_of_the_mean_size": 22.1, "mean_absolute_difference_in_changes_between_members_as_percent_of_their_mean_size": 8.1}, "ωB97M-V against r²SCAN+rVV10": {"on_each_member's_sign": {"agree": 3, "disagree": 0}, "on_each_pair's_order": {"agree": 3, "disagree": 0}, "mean_difference": -0.227, "mean_absolute_difference_as_percent_of_the_mean_size": 10.2, "mean_absolute_difference_in_changes_between_members_as_percent_of_their_mean_size": 15.6}}}]}